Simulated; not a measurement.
{"title": "Ordered monolayers of R–COOH (R = 12,12,12-trifluorododecyl) on bare Co(0001)", "method": "Plane-wave PAW DFT in VASP 6.6.1, at 0 K with no vibrations. rev-vdW-DF2 relaxed the structures, and r²SCAN+rVV10, optB88-vdW and BEEF-vdW are single points on those. The three vdW-DFs use VASP's recommended PAW datasets at 500 eV, and r²SCAN+rVV10 harder ones at 600 eV. The single points have real-space projectors, a dipole correction and on a metal a finer mesh of k-points than the relaxations. Smearing is Gaussian, of 0.15 eV on a metal and otherwise 0.03, and energies are extrapolated to none. At each density, rigid molecules with extended chains were packed from random starts, the learned potential PET-MAD-S with D3 relaxed and varied the best of those, and DFT relaxed the lowest few. The free molecule is the lowest of up to four conformers, with its chain extended. The face is a ferromagnet, with collinear spins.", "known_errors": "This kind of calculation missed our marks against measured monolayers, each of which was compared at its measured density, or else at the one with the lowest energy per molecule. For 33 layers the change of work function was off by 0.5 to 0.6 eV (69 to 87%, by the functional), mostly too negative, which is about as poor as guessing one value. Only 8 of those were measured from a clean face, and there rev-vdW-DF2 was off by 0.4 eV (56%). The tilts of 22 were off by 23° (109%), mostly too large. The thicknesses of 13 were off by 18%, and the densities of 18 by 19%, both mostly too small. The energies are unchecked. A second, harder search of 55 random layers found a packing over 0.1 eV lower for 3 of them, by up to 0.3 eV (16%). It moved their changes of work function, which depend strongly on the packing, by about 0.14 eV (12%) on average, and by up to 1.6 eV. Finer k-points moved 16 layers' energies by at most 0.02 eV (0.3% on average). The layer is a perfect crystal with at most three molecules in its cell, on a flat face. So small a cell can space the heads unevenly, which overstates a layer's crowding. A real layer has disordered chains, domains and pinholes, and may rebuild the face, as thiolates do on Cu, Ag and Au by binding adatoms. The search started from the stated form of the head, with acidic protons free to move, so another form may be lower. No barrier to forming the layer, or to its falling apart, was calculated. The energies leave out the entropy that a gas loses on binding, and any solvent, so they don't by themselves say which density forms. ", "face": {"name": "bare Co(0001)", "made": "The slab was cut from the bulk crystal, with 4 atomic layers. The lowest 2 are held at the bulk's places. It keeps the lattice constants of r²SCAN+rVV10, and was relaxed again in each layer's own cell."}, "molecule": {"formula": "C₁₃H₂₃F₃O₂", "smiles": "OC(=O)CCCCCCCCCCCC(F)(F)F", "R": "12,12,12-trifluorododecyl"}, "equation": "R–COOH → RCOO* + ½ H₂", "notation": "* marks what is on the face, and a negative energy is downhill from the clean face and the gas. A tilt is from the face's normal, and the thickness runs from the clean face's highest atom to each molecule's highest, both other than H, and is averaged over the cell's molecules. The change of work function is that of the vacuum level over the face, against that under the slab. The change of moment is the whole cell's spin less the clean slab's, and is uncertain by about 0.2 μB, a third of a thiolate's.", "layers": [{"molecules_per_nm²": 4.76, "area_per_molecule_Å²": 21.0, "molecules_in_the_cell": 1, "k_points": "8×10, and 6×7 in r²SCAN+rVV10", "energy_of_the_equation_per_molecule_eV": {"rev-vdW-DF2": -1.95, "r²SCAN+rVV10": -2.05, "optB88-vdW": -2.5, "BEEF-vdW": -1.47}, "energy_per_area_in_rev-vdW-DF2_eV_per_nm²": -9.3, "change_of_work_function_eV": {"rev-vdW-DF2": -0.03, "r²SCAN+rVV10": -0.05, "optB88-vdW": 0.04, "BEEF-vdW": 0.2}, "change_of_moment_per_molecule_μB": {"rev-vdW-DF2": -0.1, "r²SCAN+rVV10": 0.2, "optB88-vdW": -0.1, "BEEF-vdW": 0.0}, "work_function_of_the_clean_slab_eV": {"rev-vdW-DF2": 5.23, "r²SCAN+rVV10": 5.12, "optB88-vdW": 5.24, "BEEF-vdW": 5.14}, "tilt_of_each_tail_degrees": [33], "thickness_Å": 16.7, "gauche_bonds_within_the_cell's_tails": 0, "each_molecule's_bonds_to_the_face_Å": ["O–Co 1.96, O–Co 1.99"], "packings_relaxed_with_the_potential": 72, "DFT's_other_packings_above_it_eV_per_molecule": [0.01, 0.01]}, {"molecules_per_nm²": 3.81, "area_per_molecule_Å²": 26.3, "molecules_in_the_cell": 1, "k_points": "7×10, and 5×7 in r²SCAN+rVV10", "energy_of_the_equation_per_molecule_eV": {"rev-vdW-DF2": -1.93, "r²SCAN+rVV10": -2.04, "optB88-vdW": -2.45, "BEEF-vdW": -1.53}, "energy_per_area_in_rev-vdW-DF2_eV_per_nm²": -7.4, "change_of_work_function_eV": {"rev-vdW-DF2": -0.56, "r²SCAN+rVV10": -0.65, "optB88-vdW": -0.51, "BEEF-vdW": -0.39}, "change_of_moment_per_molecule_μB": {"rev-vdW-DF2": -0.1, "r²SCAN+rVV10": 0.4, "optB88-vdW": -0.1, "BEEF-vdW": 0.0}, "work_function_of_the_clean_slab_eV": {"rev-vdW-DF2": 5.22, "r²SCAN+rVV10": 5.12, "optB88-vdW": 5.23, "BEEF-vdW": 5.14}, "tilt_of_each_tail_degrees": [46], "thickness_Å": 14.6, "gauche_bonds_within_the_cell's_tails": 0, "each_molecule's_bonds_to_the_face_Å": ["O–Co 1.97, O–Co 1.97"], "packings_relaxed_with_the_potential": 75, "DFT's_other_packings_above_it_eV_per_molecule": [0.0, 0.05]}, {"molecules_per_nm²": 3.17, "area_per_molecule_Å²": 31.5, "molecules_in_the_cell": 1, "k_points": "7×9, and 5×6 in r²SCAN+rVV10", "energy_of_the_equation_per_molecule_eV": {"rev-vdW-DF2": -1.94, "r²SCAN+rVV10": -2.0, "optB88-vdW": -2.45, "BEEF-vdW": -1.52}, "energy_per_area_in_rev-vdW-DF2_eV_per_nm²": -6.1, "change_of_work_function_eV": {"rev-vdW-DF2": -0.61, "r²SCAN+rVV10": -0.65, "optB88-vdW": -0.56, "BEEF-vdW": -0.44}, "change_of_moment_per_molecule_μB": {"rev-vdW-DF2": -0.1, "r²SCAN+rVV10": 0.4, "optB88-vdW": -0.1, "BEEF-vdW": 0.1}, "work_function_of_the_clean_slab_eV": {"rev-vdW-DF2": 5.23, "r²SCAN+rVV10": 5.11, "optB88-vdW": 5.24, "BEEF-vdW": 5.14}, "tilt_of_each_tail_degrees": [56], "thickness_Å": 12.5, "gauche_bonds_within_the_cell's_tails": 0, "each_molecule's_bonds_to_the_face_Å": ["O–Co 1.97, O–Co 1.98"], "packings_relaxed_with_the_potential": 80, "DFT's_other_packings_above_it_eV_per_molecule": [0.03, 0.04]}], "between_the_densities": {"molecules_per_nm²_with_the_lowest_energy_per_molecule": {"rev-vdW-DF2": 4.76, "r²SCAN+rVV10": 4.76, "optB88-vdW": 4.76, "BEEF-vdW": 3.81}, "one_density_is_within_0.05_eV_of_the_lowest_in_every_method": true, "energy_of_each_added_molecule_eV": {"from 3.17 to 3.81 per nm²": {"rev-vdW-DF2": -1.9, "r²SCAN+rVV10": -2.2, "optB88-vdW": -2.5, "BEEF-vdW": -1.6}, "from 3.81 to 4.76 per nm²": {"rev-vdW-DF2": -2.0, "r²SCAN+rVV10": -2.1, "optB88-vdW": -2.7, "BEEF-vdW": -1.2}}, "note": "An added molecule's energy is a small difference between two layers, which magnifies their errors several times."}, "structure_of_one_layer": {"molecules_per_nm²": 3.81, "cell_Å": [[-6.158, -2.133, 0.0], [0.0, -4.267, 0.0], [0.0, 0.0, 42.0]], "atoms_Å": ["Co -4.93 -2.84 1.00 held", "Co -3.69 -3.56 3.00 held", "Co -4.90 -2.86 5.03", "Co -3.72 -3.56 7.07", "Co -2.46 -2.84 1.00 held", "Co -1.23 -3.56 3.00 held", "Co -2.48 -2.84 5.07", "Co -1.20 -3.57 6.92", "Co -3.69 -4.98 1.00 held", "Co -2.46 -1.42 3.00 held", "Co -3.67 -4.97 5.06", "Co -2.43 -1.43 7.05", "Co -1.23 -0.71 1.00 held", "Co 0.00 -1.42 3.00 held", "Co -1.24 -0.72 5.03", "Co 0.01 -1.43 6.93", "Co 0.00 -2.84 1.00 held", "Co -4.93 -5.69 3.00 held", "Co 0.01 -2.85 5.01", "Co -4.94 -5.69 6.93", "O -2.22 2.55 9.00", "C -2.90 1.65 9.61", "O -3.71 0.85 9.03", "C -2.65 1.47 11.08", "C -1.23 0.93 11.33", "C -0.98 0.65 12.81", "C 0.41 0.09 13.09", "C 0.64 -0.22 14.57", "C 2.03 -0.78 14.87", "C 2.24 -1.11 16.35", "C 3.62 -1.69 16.66", "C 3.80 -2.03 18.14", "C 5.16 -2.64 18.46", "C 5.28 -2.96 19.96", "C 6.59 -3.58 20.35", "F 7.64 -2.70 20.40", "F 6.98 -4.55 19.46", "F 6.53 -4.18 21.58", "H -2.76 2.45 11.59", "H -3.40 0.78 11.49", "H -0.49 1.66 10.95", "H -1.09 0.00 10.74", "H -1.14 1.57 13.39", "H -1.74 -0.07 13.18", "H 0.57 -0.82 12.49", "H 1.18 0.82 12.74", "H -0.13 -0.94 14.92", "H 0.48 0.70 15.17", "H 2.80 -0.06 14.54", "H 2.19 -1.70 14.27", "H 1.46 -1.83 16.68", "H 2.08 -0.20 16.95", "H 4.40 -0.98 16.33", "H 3.78 -2.61 16.05", "H 3.01 -2.72 18.45", "H 3.65 -1.11 18.74", "H 5.97 -1.96 18.16", "H 5.29 -3.57 17.88", "H 4.49 -3.68 20.25", "H 5.14 -2.06 20.58"]}, "run_times": ["rev-vdW-DF2 relaxation of a molecule in VASP, with the learned potential PET-MAD-S choosing the steps, 2 runs (41 atoms): 472 to 849 s each on 32 vCPUs (AMD EPYC).", "single points of a molecule in VASP, in rev-vdW-DF2, optB88-vdW, BEEF-vdW (41 atoms): 527 s on 32 vCPUs (AMD EPYC).", "single points of a molecule in VASP, in r²SCAN+rVV10 (41 atoms): 388 s on 32 vCPUs (Intel Xeon).", "rev-vdW-DF2 relaxation of a molecule in VASP, with the learned potential PET-MAD-S choosing the steps (2 atoms): 160 s on 8 vCPUs (AMD EPYC).", "single points of a molecule in VASP, in rev-vdW-DF2, optB88-vdW, BEEF-vdW (2 atoms): 206 s on 8 vCPUs (AMD EPYC).", "single points of a molecule in VASP, in r²SCAN+rVV10 (2 atoms): 183 s on 8 vCPUs (AMD EPYC).", "search over packings with the learned potential PET-MAD-S and D3, 3 runs (56 to 64 atoms): 215 to 795 s each on 16 vCPUs (AMD EPYC, Intel Xeon).", "rev-vdW-DF2 relaxation in VASP, with the learned potential PET-MAD-S choosing the steps, 9 runs (56 to 64 atoms): 5,186 to 16,017 s each on 32 vCPUs (AMD EPYC, Intel Xeon).", "rev-vdW-DF2 relaxation in VASP, with the learned potential PET-MAD-S choosing the steps, 8 runs (16 to 24 atoms): 1,914 to 5,184 s each on 16 vCPUs (AMD EPYC).", "single points in VASP, in rev-vdW-DF2, optB88-vdW, BEEF-vdW, with spin, 10 runs (16 to 64 atoms): 2,452 to 13,162 s each on 32 vCPUs (AMD EPYC, Intel Xeon).", "single points in VASP, in r²SCAN+rVV10, with spin, 6 runs (16 to 64 atoms): 4,333 to 10,737 s each on 32 vCPUs (AMD EPYC, Intel Xeon)."]}